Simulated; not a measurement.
{"property": "nucleation of a metal on a surface: a small cluster, flat against heaped", "metal": "Au", "atoms": 2, "substrate": "a free monolayer of MoS₂, with one top S in 16 missing", "series": ["Au clusters on a free monolayer of MoS₂, with one top S in 16 missing, by the number of atoms", "Clusters of 2 atoms on a free monolayer of MoS₂, with one top S in 16 missing, by the metal", "Clusters of 2 Au atoms, by the substrate"], "slab": "The sheet has the bulk crystal's lattice, and one atom is held so that it can't drift. Its cell has 47 atoms.", "method": "Plane-wave PAW DFT, with a dipole correction, a 2×2 k-mesh and 0.03 eV of Gaussian smearing, from which the energies are extrapolated to none. r²SCAN+rVV10 (cutoff 450 eV) chose the structures. PBEsol (420 eV) and rev-vdW-DF2 (420 eV) relaxed those again wherever they give a value, with no wider search. All are on r²SCAN+rVV10's lattice. HSE06+D3(BJ) (420 eV) gives single points on r²SCAN+rVV10's structures. In the DFT code each final energy had a search for lower electronic states with collinear spins, which doesn't try every magnetic order. There is no spin–orbit, zero-point or thermal term, and no vibrations were calculated. The free atom is in each method's lowest state, which needn't be the real atom's.", "search": "The learned potentials PET-MAD-S v1.6.0 and PET-OMat-S v1.0.0 (with D3) and a third one relaxed 350 random, grown and altered starts, and any that split or came within 4.3 Å of its periodic image was dropped. r²SCAN+rVV10 at 450 eV on a 1×1 k-mesh shifted off Γ began to relax 9 of their low structures, and went on with 7, of which 4 had the full settings. A potential also chose some of the relaxations' steps, but every structure here ends on DFT's own forces (at most 0.06 eV/Å, or 0.08 in the other relaxed methods).", "definitions": "A cluster is heaped if an atom sits on top of others, or stands over 1.2 Å above one and clearly further from the slab, so an upright one counts. Any other is called flat, and can be tilted, puckered or even three-dimensional. Either may be a saddle. One under which a bond of the slab has parted counts apart, as reacted. Reactions, alloying and defects weren't searched for. But for their difference, the energies are of the lower of flat and heaped, and a positive binding is a gain.", "known_errors": "This method missed our own marks against measurements. In r²SCAN+rVV10, dimers' binding on metals had a median error of 47% (0.09 eV; always guessing the measured median gives 34%), too strong in 6 of 14, with the right sign in 10 of 11 changes over 0.1 eV. Lone atoms' binding, nearly all on metals, had a median error of 26% (0.53 eV; always guessing the measured median gives 15%), too strong in 21 of 26, with the right sign in 48 of 62 changes over 0.1 eV. Whether the flat cluster of six is the lower gave the observed wetting in 50 of 59 pairs, and wrongly said 'wets' in 9 and 'does not wet' in 0, while guessing that metals alone are wetted gets 50. No nitride, silica or passivated face was among these. A search of twice the effort from another seed, on 25 random pairs of this sort, ended over 0.1 eV lower for 8 of 129 structures and as much higher for 1 (by at most 1.2 eV, or 11% of that one's binding against free atoms). It found 6 forms that the first hadn't, and missed 3. With a denser mesh (and a metal one layer thicker) or a wider sheet, the binding per atom of 12 clusters of four against free atoms moved by at most 0.09 eV (2%). Heaped less flat moved by at most 0.11 eV (10% of its mean size), but for one case whose new search missed the lowest heap, by 2.0 eV.", "doubts": ["The lone adatom sits in the cell's one vacancy, so a binding against lone adatoms or smaller clusters sets one cluster on one vacancy against parts that each have their own. It's far weaker than the binding of an atom that arrives over the perfect sheet, and a negative value doesn't mean that the atoms repel.", "Some of these results are doubtful; see the notes after them."], "energies_eV": {"heaped less flat, for the whole cluster (positive if flat is lower)": {"r²SCAN+rVV10": -2.01, "PBEsol": -1.93, "rev-vdW-DF2": -1.94, "HSE06+D3(BJ)": -2.02}, "binding per atom, against lone adatoms": {"r²SCAN+rVV10": -0.42, "PBEsol": -0.38, "rev-vdW-DF2": -0.25, "HSE06+D3(BJ)": -0.67}, "binding of the last atom, against a lone adatom": {"r²SCAN+rVV10": -0.84, "PBEsol": -0.75, "rev-vdW-DF2": -0.5, "HSE06+D3(BJ)": -1.33}, "energy per atom over the bulk metal": {"r²SCAN+rVV10": 0.98, "PBEsol": 0.89, "rev-vdW-DF2": 0.73}, "binding per atom, against free atoms": {"r²SCAN+rVV10": 2.83, "PBEsol": 2.85, "rev-vdW-DF2": 2.64, "HSE06+D3(BJ)": 2.73}}, "agreement_on_the_sign": {"heaped less flat, for the whole cluster (positive if flat is lower)": "all 4 methods agree", "binding per atom, against lone adatoms": "all 4 methods agree"}, "structures_in_r²SCAN+rVV10": {"surface_cell_ang": [[12.69, 0.0], [-6.35, 10.99]], "flat": {"shape": "a line", "raised_atoms": 0, "distances_between_neighbours_ang": [2.55], "each_atom's_nearest_in_the_slab_ang": ["S 2.53", "S 2.55"], "heights_over_the_clean_slab's_highest_atom_but_H_ang": [2.17, 2.09], "largest_move_of_a_slab_atom_but_H_ang": 0.07, "bader_charge_e": 0.06, "atoms'_Hirshfeld_moments_muB": [0.0, 0.0], "moment_of_the_cell_muB": 0.0, "highest_filled_and_lowest_empty_level_on_the_mesh_from_the_vacuum_eV": [-5.74, -4.94], "binding_within_the_cluster_lifted_off_and_frozen_eV": 2.43, "binding_of_that_frozen_cluster_to_the_slab_eV": 1.23, "distance_to_its_periodic_image_ang": 10.6, "atoms_from_its_middle_ang": ["Au 0.00 1.28 0.04", "Au 0.00 -1.28 -0.04"], "nearest_slab_atoms_ang": ["S -0.08 2.66 -2.07", "S -0.08 -2.75 -2.12", "S 1.61 -0.05 -2.22", "S -1.72 -0.05 -2.18"]}, "heaped": {"shape": "a line", "raised_atoms": 1, "distances_between_neighbours_ang": [2.5], "each_atom's_nearest_in_the_slab_ang": ["S 4.34", "Mo 2.76, Mo 2.76, Mo 2.76"], "heights_over_the_clean_slab's_highest_atom_but_H_ang": [2.97, 0.47], "largest_move_of_a_slab_atom_but_H_ang": 0.07, "bader_charge_e": -0.53, "atoms'_Hirshfeld_moments_muB": [0.0, 0.0], "moment_of_the_cell_muB": 0.0, "highest_filled_and_lowest_empty_level_on_the_mesh_from_the_vacuum_eV": [-6.11, -4.97], "binding_within_the_cluster_lifted_off_and_frozen_eV": 2.46, "binding_of_that_frozen_cluster_to_the_slab_eV": 3.21, "distance_to_its_periodic_image_ang": 12.7, "atoms_from_its_middle_ang": ["Au -0.01 0.00 1.25", "Au 0.01 0.00 -1.25"], "nearest_slab_atoms_ang": ["Mo -1.57 0.91 -3.33", "Mo 1.58 0.91 -3.33", "Mo 0.01 -1.82 -3.33", "S 3.14 0.00 -1.76", "S 1.57 2.72 -1.76", "S -1.56 2.72 -1.76", "S -3.13 0.00 -1.76", "S 1.57 -2.71 -1.76", "S -1.56 -2.72 -1.76"]}}, "states_in_HSE06+D3(BJ)": {"flat": {"moment_of_the_cell_muB": 0.0, "highest_filled_and_lowest_empty_level_on_the_mesh_from_the_vacuum_eV": [-5.79, -4.71]}, "heaped": {"moment_of_the_cell_muB": 0.0, "highest_filled_and_lowest_empty_level_on_the_mesh_from_the_vacuum_eV": [-6.16, -4.79]}, "clean slab": {"band_edges_from_the_vacuum_on_a_3x3_mesh_through_Gamma_eV": [-6.25, -4.62]}, "D3's_part_of_heaped_less_flat_which_can_jump_with_coordination_eV": -0.11}, "lone_adatom": {"binding_against_the_free_atom_eV": {"r²SCAN+rVV10": 3.25, "PBEsol": 3.22, "rev-vdW-DF2": 2.89, "HSE06+D3(BJ)": 3.4}, "in_r²SCAN+rVV10": {"each_atom's_nearest_in_the_slab_ang": ["Mo 2.70, Mo 2.74, Mo 2.74"], "heights_over_the_clean_slab's_highest_atom_but_H_ang": [0.39], "largest_move_of_a_slab_atom_but_H_ang": 0.15, "bader_charge_e": -0.21, "atoms'_Hirshfeld_moments_muB": [0.1], "moment_of_the_cell_muB": 1.0, "highest_filled_and_lowest_empty_level_on_the_mesh_from_the_vacuum_eV": [-4.86, -4.58]}}, "free_atom's_unpaired_electrons": {"r²SCAN+rVV10": 1.0, "PBEsol": 1.0, "rev-vdW-DF2": 1.0, "HSE06+D3(BJ)": 1.0}, "bulk_metal_cohesive_energy_eV": {"r²SCAN+rVV10": 3.82, "PBEsol": 3.73, "rev-vdW-DF2": 3.37}, "clean_slab_in_r²SCAN+rVV10": {"band_edges_from_the_vacuum_on_a_3x3_mesh_through_Gamma_eV": [-6.02, -4.85]}, "notes_on_the_results": {"doubts": ["Only the heaped cluster has an atom in the vacancy, so heaped less flat is largely the vacancy's binding, and not a preference of shape."]}, "run_times": ["relaxations with a learned potential, and not DFT, 6 runs (48 to 49 atoms): 1 to 10 s each on one shared H100.", "search for a cluster's structures on the learned potential PET-MAD-S v1.6.0, 2 runs (48 to 49 atoms): 73 to 201 s each on 8 vCPUs (Intel Xeon).", "search for a cluster's structures on the learned potential PET-OMat-S v1.0.0, 2 runs (48 to 49 atoms): 48 to 127 s each on 8 vCPUs (Intel Xeon).", "r²SCAN+rVV10 points of a first look at a cluster, in the DFT code, 5 runs (48 to 49 atoms): 60 to 174 s each on 8 vCPUs (AMD EPYC, Intel Xeon).", "r²SCAN+rVV10 points of a first look at a cluster (first steps chosen on PET-MAD-S v1.6.0, corrected to them), in the DFT code, 2 runs (49 atoms): 93 to 133 s each on 8 vCPUs (AMD EPYC, Intel Xeon).", "r²SCAN+rVV10 points of a first look at a cluster (first steps chosen on PET-OMat-S v1.0.0, corrected to them), in the DFT code, 3 runs (49 atoms): 62 to 162 s each on 8 vCPUs (AMD EPYC, Intel Xeon).", "r²SCAN+rVV10 points that relax a cluster, in the DFT code, 3 runs (48 to 49 atoms): 43 to 147 s each on 8 vCPUs (AMD EPYC, Intel Xeon).", "r²SCAN+rVV10 points that relax a cluster (first steps chosen on PET-OMat-S v1.0.0, corrected to them), in the DFT code (49 atoms): 29 s on 8 vCPUs (AMD EPYC).", "r²SCAN+rVV10 points that relax a cluster (first steps chosen on PET-MAD-S v1.6.0, corrected to them), in the DFT code, 2 runs (49 atoms): 41 to 177 s each on 8 vCPUs (AMD EPYC).", "r²SCAN+rVV10 points that relax a cluster, with the search for lower states, in the DFT code, 4 runs (48 to 49 atoms): 277 to 750 s each on 16 vCPUs (AMD EPYC, AMD EPYC 9755, Intel Xeon).", "r²SCAN+rVV10 points that relax a cluster, with the search for lower states (first steps chosen on PET-MAD-S v1.6.0, corrected to them), in the DFT code (49 atoms): 230 s on 16 vCPUs (AMD EPYC).", "PBEsol points that relax a cluster, with the search for lower states, in the DFT code, 2 runs (48 to 49 atoms): 117 to 125 s each on 16 vCPUs (Intel Xeon).", "rev-vdW-DF2 points that relax a cluster, with the search for lower states, in the DFT code, 2 runs (48 to 49 atoms): 120 to 144 s each on 16 vCPUs (AMD EPYC, Intel Xeon).", "HSE06+D3(BJ) single point of a cluster on its slab, with the search for lower states, in the DFT code, 3 runs (48 to 49 atoms): 370 to 791 s each on 32 vCPUs (AMD EPYC, Intel Xeon).", "r²SCAN+rVV10 single points of a cluster lifted off its slab, with the search for lower states, in the DFT code, 2 runs (2 atoms): 26 to 35 s each on 8 vCPUs (AMD EPYC).", "PBEsol points that relax a cluster, with the search for lower states (first steps chosen on PET-MAD-S v1.6.0, corrected to them), in the DFT code (49 atoms): 50 s on 16 vCPUs (AMD EPYC).", "rev-vdW-DF2 points that relax a cluster, with the search for lower states (first steps chosen on PET-MAD-S v1.6.0, corrected to them), in the DFT code (49 atoms): 110 s on 16 vCPUs (AMD EPYC).", "r²SCAN+rVV10 relaxation of a clean slab (47 atoms): 125 s on 16 vCPUs (AMD EPYC).", "test of whether clusters break a slab's bonds, on the learned potential PET-MAD-S v1.6.0 (51 atoms): 142 s on 4 vCPUs (AMD EPYC).", "test of whether clusters break a slab's bonds, on the learned potential PET-OMat-S v1.0.0 (51 atoms): 110 s on 4 vCPUs (AMD EPYC).", "drawing of a cluster's random starts, 14 runs (48 to 53 atoms): 1 to 4 s each on 4 vCPUs (AMD EPYC, Intel Xeon).", "PBEsol relaxation of a clean slab, 2 runs (47 atoms): 14 to 40 s each on 16 vCPUs (AMD EPYC).", "rev-vdW-DF2 relaxation of a clean slab, 2 runs (47 atoms): 23 to 50 s each on 16 vCPUs (AMD EPYC).", "r²SCAN+rVV10 single point of a clean slab, with the search for lower states, in the DFT code (47 atoms): 124 s on 16 vCPUs (AMD EPYC).", "r²SCAN+rVV10 states of a free atom in the DFT code (1 atoms): 21 s on 8 vCPUs (AMD EPYC).", "r²SCAN+rVV10 relaxation of a bulk metal in the DFT code (1 atoms): 8 s on 8 vCPUs (AMD EPYC).", "r²SCAN+rVV10 single point of a clean slab, for its band edges, in the DFT code (47 atoms): 10 s on one H200.", "PBEsol single point of a clean slab, with the search for lower states, in the DFT code (47 atoms): 35 s on 16 vCPUs (AMD EPYC).", "PBEsol states of a free atom in the DFT code (1 atoms): 10 s on 8 vCPUs (AMD EPYC).", "PBEsol relaxation of a bulk metal in the DFT code (1 atoms): 7 s on 8 vCPUs (AMD EPYC).", "rev-vdW-DF2 single point of a clean slab, with the search for lower states, in the DFT code (47 atoms): 39 s on 16 vCPUs (AMD EPYC).", "rev-vdW-DF2 states of a free atom in the DFT code (1 atoms): 17 s on 8 vCPUs (AMD EPYC).", "rev-vdW-DF2 relaxation of a bulk metal in the DFT code (1 atoms): 7 s on 8 vCPUs (AMD EPYC).", "HSE06+D3(BJ) single point of a clean slab, with the search for lower states, in the DFT code (47 atoms): 30 s on one H100.", "HSE06+D3(BJ) states of a free atom in the DFT code (1 atoms): 19 s on 8 vCPUs (AMD EPYC).", "HSE06+D3(BJ) single point of a clean slab, for its band edges, in the DFT code (47 atoms): 10 s on one H100."]}